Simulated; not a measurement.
{"material": "Fm-3m ErSb(100) on P4₂/mnm GeO₂(100)", "family": "metals on semiconductors and insulators", "design": {"substrate": "GeO2", "film": "ErSb", "fit": 1}, "method": "One abrupt interface between two stoichiometric slabs in vacuum, at 0 K, with the film strained to the substrate. Indices are on the axes of each space group's standard setting. Each crystal was relaxed beforehand in r²SCAN+rVV10 in VASP. The learned potential PET-MAD ranked its faces and endings, and with D3 chose the arrangement, and but for magnetic metals and some other magnets set the film's thinning and inner displacements and each slab's far face, which DFT holds as they are. r²SCAN+rVV10 in our DFT code (PAW, 480 eV, dipole correction) relaxed up to 6 Å on each side of the interface, and the same atoms of each slab alone, for up to three pairs of endings. The values are those of the pair with the highest work of separation less the cost of its two cuts, which is the potential's less what the bare slabs gain in DFT. Band edges are those of the unstrained bulk crystals in HSE06, plus any spin–orbit shift from r²SCAN in VASP, lined up by the atoms' potentials in each slab's middle, and followed to the interface along any field there.", "check_against_measurements": {"summary": "The barriers were compared with published measurements on 249 pairs, whatever face was measured and with a pair's two barriers related by its measured gap, and were 0.45 eV off for electrons and 0.53 for holes (root mean square), with the largest misses on wide gaps. Their differences between two substrates under one metal beat predicting none, though for electrons only narrowly without the gaps of over 5 eV, but those between two metals on one substrate didn't: they were 0.44 eV off against 0.38, though 70% of those measured at 0.2 eV or more had the right sign. The works were compared with those of 62 pairs, mostly from liquid drops on ceramics or glass and then raised by 28% (the median by which the solid metals' calculated surface energies exceed their liquids' measured surface tensions), and were 0.76 J/m² too high on average, most of all on nitrides, SiC and diamond, and their differences were worse than predicting none (1.04 against 0.54 J/m²). The dipole is unchecked. Where two metals' barriers were calculated to differ by 0.65 eV or more, the measured difference was typically a third of that, so a ranking of metals is the calculation's, and may not hold in real contacts. The 25 electron barriers that were calculated at 0.6 eV or less, with 1.5 eV or more for holes, were 0.5 eV too low on average. About a fifth of the library was added after this comparison: most of its magnets, ordered alloys and semimetals, every crystal of over 24 atoms, and those with Pr, Nd or a noble gas. Eleven electron barriers with those metals, seven of them Cr's, were then 0.77 eV off, or 0.43 without Cr on BN, which was 2.2 eV too low. Three more were stopped unfinished.", "properties": {"electron barrier": {"bar": "missed, with an error in a change of substrate of 0.63 eV, against a bar of 0.40 and 1.31 for predicting no change", "least_change_taken_as_resolved": "0.65 eV"}, "hole barrier": {"bar": "missed, with an error in a change of substrate of 0.80 eV, against a bar of 0.40 and 1.71 for predicting no change", "least_change_taken_as_resolved": "0.8 eV"}}, "failed": {"a barrier's change between two metals on one substrate": "an error of 0.44 eV, against a bar of 0.40 and 0.38 for predicting no change", "work of separation": "an error in a change of 1.04 J/m², against a bar of 0.45 and 0.54 for predicting no change"}}, "known_limit": "Against measurements of liquid metals on crystals with a gap, this method's works of separation did worse than predicting no change. They are those of ideal, clean faces, and can be many times the measured ones, above all on diamond, SiC and nitrides. Where our DFT code holds a lanthanide's 4f shell in the core, it uses pslibrary's PAW files with an added f projector. That projector was set by agreement with VASP, so a repeat in VASP isn't wholly independent.", "warnings": ["The 4f electrons of Er are held in the core, as for a trivalent atom, by pslibrary's PAW files with an added f projector that was set by agreement with VASP.", "Nothing tests how far the two crystals would react in time, or whether this interface could be grown. Other faces, endings or oxygen contents can give very different values."], "caution": "Some of these results are doubtful; see the notes after them.", "substrate": {"formula": "GeO2", "space_group": "P4_2/mnm", "lattice_lengths_A": [4.4, 4.4, 2.875], "face": "(100)", "cells_in_the_ending": 1, "outer_planes_before_relaxing": "O, Ge at 0.9 Å, O at 1.7 Å, O at 2.2 Å", "on_the_relaxed_bare_face": "each element's outermost atom lies at a depth of 0.0 Å for O and 1.0 Å for Ge", "hse06_gap_eV": 3.75, "r2scan_rvv10_gap_without_spin_orbit_coupling_eV": 2.51, "spin_orbit_coupling_included": true, "bare_ionisation_energy_eV": 9.57, "bare_electron_affinity_eV": 5.82}, "film": {"formula": "ErSb", "space_group": "Fm-3m", "lattice_lengths_A": [6.12, 6.12, 6.12], "face": "(100)", "cells_in_the_ending": 1, "outer_planes_before_relaxing": "ErSb, ErSb at 3.1 Å", "on_the_relaxed_bare_face": "each element's outermost atom lies at a depth of 0.0 Å for Sb and 0.3 Å for Er", "note": "The lattice lengths are the unstrained crystal's, and the bare levels the strained film's.", "bare_work_function_eV": 4.12}, "fit": "2 cells of ErSb(100) on 3 of GeO₂(100), with [011] along [010], in 37.9 Å² and 88 atoms; the film is strained by +1.7% and −0.3% in the plane and +0.1% along its normal", "values": {"electron_barrier_eV": 0.06, "hole_barrier_eV": 3.69, "work_of_separation_J_per_m2": 1.32, "shortest_distance_across_A": 2.17, "interface_dipole_eV": -1.76}, "standard_errors": {"electron_barrier_eV": 0.2, "hole_barrier_eV": 0.2, "interface_dipole_eV": 0.2}, "definitions": {"electron_barrier_eV": "The substrate's conduction edge less the Fermi level.", "hole_barrier_eV": "The Fermi level less the substrate's valence edge.", "work_of_separation_J_per_m2": "The energy to part the interface into two relaxed slabs, with the film still strained.", "shortest_distance_across_A": "The shortest distance between an atom of the substrate and one of the film.", "interface_dipole_eV": "How far joining raises the film's levels against the substrate's, from where a common vacuum level puts them.", "standard_errors": "Rough allowances for tied endings, a field in a slab, charge in r²SCAN's bands or a semimetal's gap on the k-mesh. They aren't statistical, and leave out the method's own error."}, "search": ["the learned potential PET-MAD, with D3's dispersion, relaxed 32 placings, and has a work of separation of 1.22 J/m² for this one", "GeO₂ ends, before relaxing and in one cell of its face, in O, Ge at 0.9 Å, O at 1.7 Å, O at 2.2 Å", "ErSb ends, before relaxing and in one cell of its face, in ErSb, ErSb at 3.1 Å", "the potential has no spin, and was given Y in place of Er"], "other_endings": [], "bonding": "shortest distance across 2.17 Å (Er–O, the film's atom first); contacts within 1.17 times their covalent radii and 0.7 Å of both atoms' shortest: Er–O 7.9 per nm² at 2.17–2.26 Å, Sb–Ge 5.3 per nm² at 2.91–2.94 Å", "structure": {"cell_A": [[0.0, 4.4, 0.0], [-8.626, 0.0, 0.0], [0.0, 0.0, 43.2]], "symbols": "O Ge O O Ge O O Ge O O Ge O O Ge O O Ge O O Ge O O Ge O O Ge O O Ge O O Ge O O Ge O O Ge O O Ge O O Ge O O Ge O O Ge O O Ge O O Ge O O Ge O O Ge O O Ge O O Ge O O Ge O Er Sb Er Sb Er Sb Er Sb Er Sb Er Sb Er Sb Er Sb", "substrate_atoms": 72, "positions_from_the_learned_potential_A": [[-5.75, 1.6, 7.15], [-4.31, 2.12, 8.12], [-5.75, 3.2, 8.89], [-4.31, 0.92, 9.5], [-5.75, 0.0, 10.32], [-4.31, 3.54, 11.16], [-5.75, 1.34, 11.67], [-4.31, 2.2, 12.52], [-5.75, 3.06, 13.38], [-4.31, 0.86, 13.86], [-5.75, 0.0, 14.72], [-4.31, 3.54, 15.58], [-5.75, 1.34, 16.06], [-4.31, 2.2, 16.92], [-5.75, 3.06, 17.78], [-4.31, 0.86, 18.26], [-5.75, 0.0, 19.12], [-4.31, 3.54, 19.97], [-5.77, 1.31, 20.5], [-4.3, 2.19, 21.23], [-5.72, 3.1, 22.05], [-4.3, 1.02, 22.74], [-5.73, 4.36, 23.3], [-4.4, 3.73, 24.4], [-2.88, 1.6, 7.15], [-1.44, 2.12, 8.12], [-2.88, 3.2, 8.89], [-1.44, 0.92, 9.5], [-2.88, 0.0, 10.32], [-1.44, 3.54, 11.16], [-2.88, 1.34, 11.67], [-1.44, 2.2, 12.52], [-2.88, 3.06, 13.38], [-1.44, 0.86, 13.86], [-2.88, 0.0, 14.72], [-1.44, 3.54, 15.58], [-2.88, 1.34, 16.06], [-1.44, 2.2, 16.92], [-2.88, 3.06, 17.78], [-1.44, 0.86, 18.26], [-2.88, 0.0, 19.12], [-1.43, 3.55, 20.01], [-2.84, 1.33, 20.52], [-1.41, 2.25, 21.39], [-2.91, 3.12, 22.13], [-1.49, 1.0, 22.88], [-2.91, 4.33, 23.46], [-1.61, 3.62, 24.52], [-0.0, 1.6, 7.15], [-7.19, 2.12, 8.12], [-8.63, 3.2, 8.89], [-7.19, 0.92, 9.5], [-8.63, 0.0, 10.32], [-7.19, 3.54, 11.16], [-0.0, 1.34, 11.67], [-7.19, 2.2, 12.52], [0.0, 3.06, 13.38], [-7.19, 0.86, 13.86], [0.0, 0.0, 14.72], [-7.19, 3.54, 15.58], [0.0, 1.34, 16.06], [-7.19, 2.2, 16.92], [0.0, 3.06, 17.78], [-7.19, 0.86, 18.26], [0.0, 0.0, 19.12], [-7.2, 3.55, 20.0], [-0.01, 1.34, 20.56], [-7.23, 2.24, 21.34], [-8.62, 3.15, 22.29], [-7.15, 1.01, 22.8], [-8.6, 0.1, 23.82], [-6.95, 3.61, 24.42], [-8.18, 1.17, 35.8], [-1.71, 3.36, 36.05], [-1.71, 3.36, 32.89], [-8.18, 1.16, 32.81], [-8.18, 1.15, 29.65], [-1.69, 3.37, 29.86], [-1.74, 3.45, 26.73], [-8.18, 1.25, 26.44], [-3.87, 1.17, 35.8], [-6.03, 3.36, 36.05], [-6.02, 3.36, 32.89], [-3.87, 1.16, 32.81], [-3.88, 1.17, 29.79], [-6.06, 3.36, 29.72], [-5.87, 3.44, 26.37], [-3.81, 1.28, 26.83]], "relaxed_positions_A": [[-5.75, 1.6, 7.15], [-4.31, 2.12, 8.12], [-5.75, 3.2, 8.89], [-4.31, 0.92, 9.5], [-5.75, 0.0, 10.32], [-4.31, 3.54, 11.16], [-5.75, 1.34, 11.67], [-4.31, 2.2, 12.52], [-5.75, 3.06, 13.38], [-4.31, 0.86, 13.86], [-5.75, 0.0, 14.72], [-4.31, 3.54, 15.58], [-5.75, 1.34, 16.06], [-4.31, 2.2, 16.92], [-5.75, 3.06, 17.78], [-4.31, 0.86, 18.26], [-5.75, 0.0, 19.12], [-4.3, 3.53, 19.94], [-5.75, 1.3, 20.47], [-4.28, 2.2, 21.28], [-5.75, 3.1, 21.97], [-4.34, 0.98, 22.73], [-5.76, 4.32, 23.24], [-4.5, 3.54, 24.3], [-2.88, 1.6, 7.15], [-1.44, 2.12, 8.12], [-2.88, 3.2, 8.89], [-1.44, 0.92, 9.5], [-2.88, 0.0, 10.32], [-1.44, 3.54, 11.16], [-2.88, 1.34, 11.67], [-1.44, 2.2, 12.52], [-2.88, 3.06, 13.38], [-1.44, 0.86, 13.86], [-2.88, 0.0, 14.72], [-1.44, 3.54, 15.58], [-2.88, 1.34, 16.06], [-1.44, 2.2, 16.92], [-2.88, 3.06, 17.78], [-1.44, 0.86, 18.26], [-2.88, 0.0, 19.12], [-1.44, 3.54, 19.98], [-2.85, 1.33, 20.51], [-1.44, 2.25, 21.42], [-2.9, 3.14, 22.19], [-1.45, 0.96, 22.85], [-2.92, 4.4, 23.67], [-1.45, 3.47, 24.41], [-0.0, 1.6, 7.15], [-7.19, 2.12, 8.12], [-8.63, 3.2, 8.89], [-7.19, 0.92, 9.5], [-8.63, 0.0, 10.32], [-7.19, 3.54, 11.16], [-0.0, 1.34, 11.67], [-7.19, 2.2, 12.52], [0.0, 3.06, 13.38], [-7.19, 0.86, 13.86], [0.0, 0.0, 14.72], [-7.19, 3.54, 15.58], [0.0, 1.34, 16.06], [-7.19, 2.2, 16.92], [0.0, 3.06, 17.78], [-7.19, 0.86, 18.26], [0.0, 0.0, 19.12], [-7.21, 3.53, 19.94], [-0.03, 1.33, 20.51], [-7.23, 2.2, 21.29], [-8.61, 3.14, 22.2], [-7.17, 0.98, 22.73], [-8.6, 0.01, 23.69], [-7.01, 3.54, 24.3], [-7.95, 1.03, 35.46], [-1.48, 3.23, 35.71], [-1.48, 3.23, 32.54], [-7.95, 1.03, 32.46], [-7.94, 1.03, 29.41], [-1.48, 3.24, 29.57], [-1.47, 3.31, 26.57], [-8.01, 1.14, 26.31], [-3.64, 1.03, 35.46], [-5.8, 3.23, 35.71], [-5.79, 3.23, 32.54], [-3.64, 1.03, 32.46], [-3.65, 1.03, 29.41], [-5.8, 3.23, 29.38], [-5.77, 3.28, 26.16], [-3.55, 1.14, 26.32]], "largest_force_eV_per_A": 0.065}, "notes_on_the_results": {"warnings": ["The Fermi level has reached r²SCAN's own conduction band, whose carriers hold it back, so the barriers are less sure. The edges are read just behind the relaxed atoms.", "ErSb has few states at its Fermi level, which its faces, strain or doping can therefore move, and it's calculated without spin–orbit coupling."]}, "run_times": ["structure search with the learned potential PET-MAD and D3 (88 atoms): 223 s on 16 vCPUs (AMD EPYC).", "r²SCAN+rVV10 potentials and edges of a bulk crystal in our DFT code (6 atoms): 4 s on 16 vCPUs (AMD EPYC).", "HSE06 band edges of a bulk crystal in our DFT code (6 atoms): 5 s on 16 vCPUs (AMD EPYC).", "r²SCAN+rVV10 relaxation of a slab in our DFT code, 3 runs (16 to 88 atoms): 18 to 249 s each on 16 vCPUs (AMD EPYC, Intel Xeon).", "r²SCAN+rVV10 single point of a slab in our DFT code (88 atoms): 387 s on 60 vCPUs (Intel Xeon).", "r²SCAN+rVV10 single point of a slab in our DFT code, 2 runs (16 to 72 atoms): 81 to 196 s each on 16 vCPUs (AMD EPYC, Intel Xeon)."]}